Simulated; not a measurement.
{"material": "P4/mbm Hf₃Si₂(110) on Pbcm PbO(100)", "family": "metals on semiconductors and insulators", "design": {"substrate": "PbO", "film": "Hf3Si2", "fit": 1}, "method": "One abrupt interface between two stoichiometric slabs in vacuum, at 0 K, with the film strained to the substrate. Indices are on the axes of each space group's standard setting. Each crystal was relaxed beforehand in r²SCAN+rVV10 in VASP. The learned potential PET-MAD ranked its faces and endings, and with D3 chose the arrangement, and but for magnetic metals and some other magnets set the film's thinning and inner displacements and each slab's far face, which DFT holds as they are. r²SCAN+rVV10 in our DFT code (PAW, 480 eV, dipole correction) relaxed up to 6 Å on each side of the interface, and the same atoms of each slab alone, for up to three pairs of endings. The values are those of the pair with the highest work of separation less the cost of its two cuts, which is the potential's less what the bare slabs gain in DFT. Band edges are those of the unstrained bulk crystals in HSE06, plus any spin–orbit shift from r²SCAN in VASP, lined up by the atoms' potentials in each slab's middle, and followed to the interface along any field there.", "check_against_measurements": {"summary": "The barriers were compared with published measurements on 249 pairs, whatever face was measured and with a pair's two barriers related by its measured gap, and were 0.45 eV off for electrons and 0.53 for holes (root mean square), with the largest misses on wide gaps. Their differences between two substrates under one metal beat predicting none, though for electrons only narrowly without the gaps of over 5 eV, but those between two metals on one substrate didn't: they were 0.44 eV off against 0.38, though 70% of those measured at 0.2 eV or more had the right sign. The works were compared with those of 62 pairs, mostly from liquid drops on ceramics or glass and then raised by 28% (the median by which the solid metals' calculated surface energies exceed their liquids' measured surface tensions), and were 0.76 J/m² too high on average, most of all on nitrides, SiC and diamond, and their differences were worse than predicting none (1.04 against 0.54 J/m²). The dipole is unchecked. Where two metals' barriers were calculated to differ by 0.65 eV or more, the measured difference was typically a third of that, so a ranking of metals is the calculation's, and may not hold in real contacts. The 25 electron barriers that were calculated at 0.6 eV or less, with 1.5 eV or more for holes, were 0.5 eV too low on average. About a fifth of the library was added after this comparison: most of its magnets, ordered alloys and semimetals, every crystal of over 24 atoms, and those with Pr, Nd or a noble gas. Eleven electron barriers with those metals, seven of them Cr's, were then 0.77 eV off, or 0.43 without Cr on BN, which was 2.2 eV too low. Three more were stopped unfinished.", "properties": {"electron barrier": {"bar": "missed, with an error in a change of substrate of 0.63 eV, against a bar of 0.40 and 1.31 for predicting no change", "least_change_taken_as_resolved": "0.65 eV"}, "hole barrier": {"bar": "missed, with an error in a change of substrate of 0.80 eV, against a bar of 0.40 and 1.71 for predicting no change", "least_change_taken_as_resolved": "0.8 eV"}}, "failed": {"a barrier's change between two metals on one substrate": "an error of 0.44 eV, against a bar of 0.40 and 0.38 for predicting no change", "work of separation": "an error in a change of 1.04 J/m², against a bar of 0.45 and 0.54 for predicting no change"}}, "known_limit": "Against measurements of liquid metals on crystals with a gap, this method's works of separation did worse than predicting no change. They are those of ideal, clean faces, and can be many times the measured ones, above all on diamond, SiC and nitrides.", "warnings": ["Nothing tests how far the two crystals would react in time, or whether this interface could be grown. Other faces, endings or oxygen contents can give very different values."], "caution": "Some of these results are doubtful; see the notes after them.", "substrate": {"formula": "PbO", "space_group": "Pbcm", "lattice_lengths_A": [5.915, 5.502, 4.724], "face": "(100)", "cells_in_the_ending": 1, "outer_planes_before_relaxing": "Pb₂, O₂ at 0.6 Å, O₂ at 2.2 Å, Pb₂ at 2.7 Å", "on_the_relaxed_bare_face": "each element's outermost atom lies at a depth of 0.0 Å for Pb and 0.6 Å for O", "hse06_gap_eV": 2.9, "r2scan_rvv10_gap_without_spin_orbit_coupling_eV": 2.45, "spin_orbit_coupling_included": true, "bare_ionisation_energy_eV": 5.45, "bare_electron_affinity_eV": 2.55}, "film": {"formula": "Hf3Si2", "space_group": "P4/mbm", "lattice_lengths_A": [6.986, 6.986, 3.644], "face": "(110)", "cells_in_the_ending": 1, "outer_planes_before_relaxing": "Hf, Hf₂ at 0.8 Å, Hf at 1.5 Å, Si at 2.0 Å", "on_the_relaxed_bare_face": "each element's outermost atom lies at a depth of 0.0 Å for Hf and 1.9 Å for Si", "note": "The lattice lengths are the unstrained crystal's, and the bare levels the strained film's.", "bare_work_function_eV": 4.13}, "fit": "3 cells of Hf₃Si₂(110) on 4 of PbO(100), with [1-10] along [001], in 104.0 Å² and 218 atoms; the film is strained by +0.7% and −4.4% in the plane and +1.3% along its normal", "values": {"electron_barrier_eV": 0.84, "hole_barrier_eV": 2.06, "work_of_separation_J_per_m2": 1.58, "shortest_distance_across_A": 1.91, "interface_dipole_eV": 0.75}, "standard_errors": {}, "definitions": {"electron_barrier_eV": "The substrate's conduction edge less the Fermi level.", "hole_barrier_eV": "The Fermi level less the substrate's valence edge.", "work_of_separation_J_per_m2": "The energy to part the interface into two relaxed slabs, with the film still strained.", "shortest_distance_across_A": "The shortest distance between an atom of the substrate and one of the film.", "interface_dipole_eV": "How far joining raises the film's levels against the substrate's, from where a common vacuum level puts them."}, "search": ["the learned potential PET-MAD, with D3's dispersion, relaxed 30 placings of 3 pairs of endings, and has a work of separation of 1.28 J/m² for this one", "PbO ends, before relaxing and in one cell of its face, in Pb₂, O₂ at 0.6 Å, O₂ at 2.2 Å, Pb₂ at 2.7 Å", "Hf₃Si₂ ends, before relaxing and in one cell of its face, in Hf, Hf₂ at 0.8 Å, Hf at 1.5 Å, Si at 2.0 Å"], "other_endings": ["in the same DFT with Hf₃Si₂ ending in Si, Hf at 0.5 Å, Hf₂ at 1.2 Å, Hf at 2.0 Å, which ranks 0.76 J/m² behind: electron barrier 0.76 eV, hole barrier 2.14 eV, dipole +1.21 eV and work of separation 0.87 J/m², with a bare work function of 4.51 eV for Hf₃Si₂ and Hf–O nearest across (its joined cell's furthest atom, of O, moved 0.92 Å)", "in the same DFT with Hf₃Si₂ ending in Si, Hf₂Si₂ at 1.2 Å, Si at 2.4 Å, Hf at 2.9 Å, which ranks 1.15 J/m² behind: electron barrier 1.21 eV, hole barrier 1.69 eV, dipole +0.85 eV and work of separation 0.45 J/m², with a bare work function of 4.60 eV for Hf₃Si₂ and Si–Pb nearest across (its joined cell's furthest atom, of Pb, moved 0.41 Å)"], "bonding": "shortest distance across 1.91 Å (Hf–O, the film's atom first); contacts within 1.17 times their covalent radii and 0.7 Å of both atoms' shortest: Hf–O 3.8 per nm² at 1.91–2.00 Å, Hf–Pb 13.5 per nm² at 2.82–3.56 Å", "structure": {"cell_A": [[9.448, 0.0, 0.0], [0.0, 11.004, 0.0], [0.0, 0.0, 51.2]], "symbols": "Pb Pb O O O O Pb Pb Pb Pb O O O O Pb Pb Pb Pb O O O O Pb Pb Pb Pb O O O O Pb Pb Pb Pb O O O O Pb Pb Pb Pb O O O O Pb Pb Pb Pb O O O O Pb Pb Pb Pb O O O O Pb Pb Pb Pb O O O O Pb Pb Pb Pb O O O O Pb Pb Pb Pb O O O O Pb Pb Pb Pb O O O O Pb Pb Pb Pb O O O O Pb Pb Pb Pb O O O O Pb Pb Pb Pb O O O O Pb Pb Pb Pb O O O O Pb Pb Si Hf Hf Si Si Si Hf Hf Hf Hf Si Hf Hf Si Si Si Hf Hf Hf Hf Si Hf Hf Si Si Si Hf Hf Hf Hf Si Hf Hf Si Si Si Hf Hf Hf Hf Si Hf Hf Si Si Si Hf Hf Hf Hf Si Hf Hf Si Si Si Hf Hf Hf Hf Si Hf Hf Si Si Si Hf Hf Hf Hf Si Hf Hf Si Si Si Hf Hf Hf Hf Si Hf Hf Si Si Si Hf Hf Hf Hf", "substrate_atoms": 128, "positions_from_the_learned_potential_A": [[3.55, 2.79, 6.88], [1.19, 5.42, 6.88], [3.56, 4.98, 7.44], [1.19, 3.23, 7.45], [1.19, 0.49, 9.04], [3.56, 2.22, 9.04], [1.2, 2.67, 9.6], [3.56, 0.04, 9.6], [3.54, 2.81, 12.81], [1.18, 5.44, 12.81], [3.54, 5.0, 13.38], [1.18, 3.25, 13.38], [1.18, 0.5, 14.97], [3.54, 2.25, 14.97], [1.18, 2.69, 15.54], [3.54, 0.06, 15.54], [3.54, 2.81, 18.73], [1.18, 5.44, 18.73], [3.54, 5.0, 19.3], [1.18, 3.25, 19.3], [1.18, 0.5, 20.89], [3.54, 2.25, 20.89], [1.18, 2.69, 21.46], [3.54, 0.06, 21.46], [3.71, 3.15, 24.59], [0.91, 5.81, 24.67], [3.9, 5.25, 25.46], [1.49, 3.83, 25.32], [1.86, 10.86, 27.89], [3.42, 2.32, 26.63], [1.38, 3.07, 27.29], [4.48, 0.72, 27.74], [3.55, 8.29, 6.88], [1.19, 10.92, 6.88], [3.56, 10.48, 7.44], [1.19, 8.73, 7.45], [1.19, 5.99, 9.04], [3.56, 7.73, 9.04], [1.2, 8.17, 9.6], [3.56, 5.54, 9.6], [3.54, 8.31, 12.81], [1.18, 10.95, 12.81], [3.54, 10.5, 13.38], [1.18, 8.76, 13.38], [1.18, 6.01, 14.97], [3.54, 7.75, 14.97], [1.18, 8.2, 15.54], [3.54, 5.56, 15.54], [3.54, 8.31, 18.73], [1.18, 10.95, 18.73], [3.54, 10.5, 19.3], [1.18, 8.76, 19.3], [1.18, 6.01, 20.89], [3.54, 7.75, 20.89], [1.18, 8.2, 21.46], [3.54, 5.56, 21.46], [4.15, 8.22, 26.23], [1.7, 10.9, 25.54], [4.01, 10.53, 25.92], [1.89, 8.68, 25.85], [2.32, 6.54, 28.0], [4.52, 8.82, 28.56], [0.74, 8.43, 27.64], [4.29, 5.05, 27.58], [8.28, 2.79, 6.88], [5.92, 5.42, 6.88], [8.28, 4.98, 7.44], [5.92, 3.23, 7.45], [5.92, 0.49, 9.04], [8.28, 2.22, 9.04], [5.92, 2.67, 9.6], [8.28, 0.04, 9.6], [8.27, 2.81, 12.81], [5.9, 5.44, 12.81], [8.27, 5.0, 13.38], [5.9, 3.25, 13.38], [5.9, 0.5, 14.97], [8.27, 2.25, 14.97], [5.9, 2.69, 15.54], [8.27, 0.06, 15.54], [8.27, 2.81, 18.73], [5.9, 5.44, 18.73], [8.27, 5.0, 19.3], [5.9, 3.25, 19.3], [5.9, 0.5, 20.89], [8.27, 2.25, 20.89], [5.9, 2.69, 21.46], [8.27, 0.06, 21.46], [8.08, 2.68, 24.64], [6.09, 5.64, 24.64], [8.37, 4.8, 25.22], [6.0, 3.46, 24.98], [6.43, 0.71, 26.54], [9.19, 1.9, 26.48], [6.62, 3.04, 28.96], [8.19, 0.43, 27.77], [8.28, 8.29, 6.88], [5.92, 10.92, 6.88], [8.28, 10.48, 7.44], [5.92, 8.73, 7.45], [5.92, 5.99, 9.04], [8.28, 7.73, 9.04], [5.92, 8.17, 9.6], [8.28, 5.54, 9.6], [8.27, 8.31, 12.81], [5.9, 10.95, 12.81], [8.27, 10.5, 13.38], [5.9, 8.76, 13.38], [5.9, 6.01, 14.97], [8.27, 7.75, 14.97], [5.9, 8.2, 15.54], [8.27, 5.56, 15.54], [8.27, 8.31, 18.73], [5.9, 10.95, 18.73], [8.27, 10.5, 19.3], [5.9, 8.76, 19.3], [5.9, 6.01, 20.89], [8.27, 7.75, 20.89], [5.9, 8.2, 21.46], [8.27, 5.56, 21.46], [8.37, 8.62, 24.69], [5.72, 10.97, 24.59], [8.99, 9.98, 26.33], [6.26, 8.93, 25.11], [6.21, 6.12, 26.9], [9.09, 7.08, 26.28], [6.76, 8.08, 28.69], [8.2, 5.37, 27.41], [1.88, 1.27, 44.32], [3.52, 3.1, 43.21], [0.25, 3.1, 43.21], [5.45, 1.27, 43.14], [7.77, 1.27, 43.13], [1.88, 1.27, 41.95], [6.61, 3.1, 41.46], [8.98, 1.26, 40.67], [4.24, 1.27, 40.68], [1.89, 3.1, 39.94], [6.61, 1.27, 39.41], [8.25, 3.1, 38.2], [4.97, 3.11, 38.2], [0.71, 1.26, 38.2], [3.06, 1.27, 38.2], [6.61, 1.27, 36.97], [1.89, 3.1, 36.46], [4.25, 1.27, 35.7], [8.97, 1.27, 35.69], [6.62, 3.1, 34.98], [1.88, 1.25, 34.44], [3.52, 3.09, 33.24], [0.24, 3.11, 33.22], [5.43, 1.24, 33.26], [7.81, 1.23, 33.26], [1.86, 1.25, 31.99], [6.63, 3.11, 31.78], [8.83, 1.36, 30.68], [4.35, 1.41, 30.72], [1.82, 3.1, 30.2], [1.88, 4.93, 44.32], [3.52, 6.77, 43.21], [0.25, 6.77, 43.21], [5.45, 4.93, 43.14], [7.77, 4.93, 43.13], [1.88, 4.94, 41.95], [6.61, 6.77, 41.46], [8.98, 4.93, 40.67], [4.24, 4.93, 40.68], [1.89, 6.77, 39.94], [6.61, 4.94, 39.41], [8.25, 6.76, 38.2], [4.97, 6.77, 38.2], [0.71, 4.93, 38.2], [3.06, 4.94, 38.2], [6.61, 4.93, 36.97], [1.89, 6.77, 36.46], [4.25, 4.93, 35.7], [8.97, 4.94, 35.69], [6.61, 6.79, 34.97], [1.89, 4.95, 34.44], [3.52, 6.78, 33.15], [0.27, 6.8, 33.16], [5.42, 4.96, 33.26], [7.81, 4.98, 33.25], [1.88, 4.94, 32.0], [6.58, 6.75, 31.58], [8.84, 4.94, 30.63], [4.36, 4.71, 30.7], [1.98, 6.58, 29.89], [1.88, 8.6, 44.32], [3.52, 10.44, 43.21], [0.25, 10.44, 43.21], [5.45, 8.6, 43.14], [7.77, 8.6, 43.13], [1.88, 8.6, 41.95], [6.61, 10.44, 41.46], [8.98, 8.6, 40.67], [4.24, 8.6, 40.68], [1.89, 10.44, 39.94], [6.61, 8.6, 39.41], [8.25, 10.43, 38.2], [4.97, 10.44, 38.2], [0.71, 8.6, 38.2], [3.06, 8.61, 38.2], [6.61, 8.6, 36.97], [1.89, 10.44, 36.46], [4.25, 8.6, 35.7], [8.97, 8.6, 35.69], [6.61, 10.42, 34.96], [1.9, 8.61, 34.4], [3.51, 10.44, 33.16], [0.25, 10.41, 33.15], [5.43, 8.61, 33.19], [7.79, 8.59, 33.18], [1.91, 8.63, 31.8], [6.63, 10.45, 31.59], [8.94, 8.51, 30.6], [4.32, 8.68, 30.47], [1.82, 10.68, 29.8]], "relaxed_positions_A": [[3.55, 2.79, 6.88], [1.19, 5.42, 6.88], [3.56, 4.98, 7.44], [1.19, 3.23, 7.45], [1.19, 0.49, 9.04], [3.56, 2.22, 9.04], [1.2, 2.67, 9.6], [3.56, 0.04, 9.6], [3.54, 2.81, 12.81], [1.18, 5.44, 12.81], [3.54, 5.0, 13.38], [1.18, 3.25, 13.38], [1.18, 0.5, 14.97], [3.54, 2.25, 14.97], [1.18, 2.69, 15.54], [3.54, 0.06, 15.54], [3.54, 2.81, 18.73], [1.18, 5.44, 18.73], [3.54, 5.0, 19.3], [1.18, 3.25, 19.3], [1.18, 0.5, 20.89], [3.54, 2.25, 20.89], [1.18, 2.69, 21.46], [3.54, 0.06, 21.46], [3.69, 3.16, 24.52], [1.02, 5.83, 24.7], [3.85, 5.28, 25.37], [1.45, 3.79, 25.27], [1.61, 11.34, 27.85], [3.56, 2.58, 26.66], [1.3, 3.01, 27.22], [4.56, 0.94, 27.74], [3.55, 8.29, 6.88], [1.19, 10.92, 6.88], [3.56, 10.48, 7.44], [1.19, 8.73, 7.45], [1.19, 5.99, 9.04], [3.56, 7.73, 9.04], [1.2, 8.17, 9.6], [3.56, 5.54, 9.6], [3.54, 8.31, 12.81], [1.18, 10.95, 12.81], [3.54, 10.5, 13.38], [1.18, 8.76, 13.38], [1.18, 6.01, 14.97], [3.54, 7.75, 14.97], [1.18, 8.2, 15.54], [3.54, 5.56, 15.54], [3.54, 8.31, 18.73], [1.18, 10.95, 18.73], [3.54, 10.5, 19.3], [1.18, 8.76, 19.3], [1.18, 6.01, 20.89], [3.54, 7.75, 20.89], [1.18, 8.2, 21.46], [3.54, 5.56, 21.46], [4.19, 8.33, 26.57], [1.64, 10.85, 25.52], [3.96, 10.62, 26.08], [1.95, 8.71, 25.99], [2.16, 6.44, 27.96], [3.4, 9.29, 28.95], [0.62, 8.36, 27.64], [4.28, 4.92, 27.47], [8.28, 2.79, 6.88], [5.92, 5.42, 6.88], [8.28, 4.98, 7.44], [5.92, 3.23, 7.45], [5.92, 0.49, 9.04], [8.28, 2.22, 9.04], [5.92, 2.67, 9.6], [8.28, 0.04, 9.6], [8.27, 2.81, 12.81], [5.9, 5.44, 12.81], [8.27, 5.0, 13.38], [5.9, 3.25, 13.38], [5.9, 0.5, 14.97], [8.27, 2.25, 14.97], [5.9, 2.69, 15.54], [8.27, 0.06, 15.54], [8.27, 2.81, 18.73], [5.9, 5.44, 18.73], [8.27, 5.0, 19.3], [5.9, 3.25, 19.3], [5.9, 0.5, 20.89], [8.27, 2.25, 20.89], [5.9, 2.69, 21.46], [8.27, 0.06, 21.46], [8.07, 2.72, 24.52], [6.04, 5.64, 24.53], [8.36, 4.85, 25.08], [5.97, 3.46, 24.86], [6.4, 0.74, 26.51], [9.07, 1.95, 26.38], [6.69, 3.07, 28.98], [8.19, 0.44, 27.72], [8.28, 8.29, 6.88], [5.92, 10.92, 6.88], [8.28, 10.48, 7.44], [5.92, 8.73, 7.45], [5.92, 5.99, 9.04], [8.28, 7.73, 9.04], [5.92, 8.17, 9.6], [8.28, 5.54, 9.6], [8.27, 8.31, 12.81], [5.9, 10.95, 12.81], [8.27, 10.5, 13.38], [5.9, 8.76, 13.38], [5.9, 6.01, 14.97], [8.27, 7.75, 14.97], [5.9, 8.2, 15.54], [8.27, 5.56, 15.54], [8.27, 8.31, 18.73], [5.9, 10.95, 18.73], [8.27, 10.5, 19.3], [5.9, 8.76, 19.3], [5.9, 6.01, 20.89], [8.27, 7.75, 20.89], [5.9, 8.2, 21.46], [8.27, 5.56, 21.46], [8.19, 8.59, 24.69], [5.62, 10.96, 24.62], [8.93, 9.98, 26.25], [6.08, 8.9, 25.13], [6.18, 5.97, 26.74], [9.06, 7.08, 26.21], [6.69, 8.03, 28.91], [8.17, 5.32, 27.29], [1.97, 1.21, 44.34], [3.61, 3.04, 43.24], [0.33, 3.04, 43.24], [5.54, 1.21, 43.16], [7.85, 1.21, 43.16], [1.97, 1.21, 41.97], [6.69, 3.04, 41.49], [9.06, 1.21, 40.7], [4.32, 1.21, 40.7], [1.97, 3.04, 39.97], [6.69, 1.21, 39.44], [8.33, 3.04, 38.22], [5.05, 3.05, 38.22], [0.8, 1.21, 38.22], [3.14, 1.22, 38.22], [6.69, 1.21, 36.99], [1.97, 3.04, 36.48], [4.33, 1.21, 35.72], [9.06, 1.21, 35.72], [6.7, 3.05, 34.98], [1.97, 1.2, 34.42], [3.6, 3.03, 33.2], [0.33, 3.04, 33.18], [5.51, 1.18, 33.26], [7.89, 1.17, 33.26], [1.96, 1.17, 31.88], [6.72, 3.05, 31.8], [8.89, 1.31, 30.66], [4.47, 1.4, 30.71], [1.97, 3.1, 30.08], [1.97, 4.88, 44.34], [3.61, 6.71, 43.24], [0.33, 6.71, 43.24], [5.54, 4.88, 43.16], [7.85, 4.88, 43.16], [1.97, 4.88, 41.97], [6.69, 6.71, 41.49], [9.06, 4.87, 40.7], [4.32, 4.88, 40.7], [1.97, 6.71, 39.97], [6.69, 4.88, 39.44], [8.33, 6.71, 38.22], [5.05, 6.72, 38.22], [0.8, 4.87, 38.22], [3.14, 4.88, 38.22], [6.69, 4.88, 36.99], [1.97, 6.71, 36.48], [4.33, 4.88, 35.72], [9.06, 4.88, 35.72], [6.69, 6.73, 34.96], [1.97, 4.88, 34.43], [3.59, 6.72, 33.16], [0.35, 6.72, 33.16], [5.5, 4.9, 33.26], [7.89, 4.91, 33.26], [1.97, 4.89, 31.96], [6.7, 6.7, 31.6], [8.92, 4.83, 30.66], [4.48, 4.73, 30.67], [2.02, 6.52, 29.86], [1.97, 8.54, 44.34], [3.61, 10.38, 43.24], [0.33, 10.38, 43.24], [5.54, 8.55, 43.16], [7.85, 8.54, 43.16], [1.97, 8.55, 41.97], [6.69, 10.38, 41.49], [9.06, 8.54, 40.7], [4.32, 8.55, 40.7], [1.97, 10.38, 39.97], [6.69, 8.55, 39.44], [8.33, 10.37, 38.22], [5.05, 10.38, 38.22], [0.8, 8.54, 38.22], [3.14, 8.55, 38.22], [6.69, 8.55, 36.99], [1.97, 10.38, 36.48], [4.33, 8.54, 35.72], [9.06, 8.55, 35.72], [6.7, 10.36, 34.96], [1.97, 8.55, 34.4], [3.59, 10.38, 33.15], [0.34, 10.37, 33.14], [5.51, 8.55, 33.19], [7.88, 8.55, 33.18], [1.96, 8.54, 31.85], [6.7, 10.38, 31.58], [9.05, 8.54, 30.59], [4.33, 8.6, 30.55], [2.02, 10.59, 29.58]], "largest_force_eV_per_A": 0.021}, "notes_on_the_results": {"warnings": ["The joined cell has rearranged, moving an atom of O in PbO by 2.6 Å, and another search could end elsewhere.", "The crystals have begun to react or mix, and the values include that. These atoms have lost at least half of their shortest bonds to their own crystal, and are bonded to the other: 2 O of PbO (from Pb to Hf) and 2 Pb of PbO (from O to Hf)."]}, "run_times": ["structure search with the learned potential PET-MAD and D3 (218 atoms): 870 s on 16 vCPUs (AMD EPYC).", "r²SCAN+rVV10 potentials and edges of a bulk crystal in our DFT code (8 atoms): 3 s on 16 vCPUs (AMD EPYC).", "HSE06 band edges of a bulk crystal in our DFT code (8 atoms): 5 s on 16 vCPUs (AMD EPYC).", "r²SCAN+rVV10 relaxation of a slab in our DFT code, 7 runs (90 to 218 atoms): 143 to 3,832 s each on 16 vCPUs (AMD EPYC, Intel Xeon).", "r²SCAN+rVV10 single point of a slab in our DFT code, 3 runs (218 atoms): 506 to 823 s each on 60 vCPUs (AMD EPYC, Intel Xeon).", "r²SCAN+rVV10 single point of a slab in our DFT code, 4 runs (90 to 128 atoms): 94 to 334 s each on 16 vCPUs (AMD EPYC, Intel Xeon)."]}